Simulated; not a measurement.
{"series": "Adsorption of the compounds MH4 on Si(110), with one H on each top Si atom", "what_changes": "the central atom M", "about": "These values are gathered from the members' own records, and the series may have further members that aren't given here. A pair of members is compared in the methods that have both. The methods disagree on it if two put it in opposite orders, each by more than any stated margin, and it's otherwise too close to tell if one is within that margin. Signs are counted likewise. A percentage is null where the mean size is within the margin. Agreement between methods doesn't show that they're right.", "quantities": [{"quantity": "adsorption energy, in eV", "methods_and_checks": ["Plane-wave PAW DFT, with one adsorbate in a periodic slab's cell. A learned potential proposed the poses, r²SCAN+rVV10 relaxed the best, and the other functionals took its lowest structure, which they relaxed again on metals and left as it was elsewhere, so another form may be lower in them. Each value is for the lowest structure found in which the adsorbate stays whole, counted from the clean slab and the free adsorbate, and is negative for binding. A member that reacted in every start, or in effect in its lowest structure, is missing. Reactions weren't searched for and no barrier was calculated, so a member with no remark on a lower product may be only metastable too. Members can also differ in their cell, as each one's coverage shows, and unlike surfaces in their slab's thickness and in how fully they're ended."], "members": [{"member": "CH4", "note": "0.8 per nm²; no bond to the surface; its class is unchecked against measurements", "r²SCAN+rVV10": -0.1, "rev-vdW-DF2": -0.1, "RPBE-D3": -0.11, "HSE06-D3": -0.12, "ωB97M-V": -0.12}, {"member": "SiH4", "note": "0.8 per nm²; no bond to the surface; its class is unchecked against measurements", "r²SCAN+rVV10": -0.15, "rev-vdW-DF2": -0.16, "RPBE-D3": -0.15, "HSE06-D3": -0.21, "ωB97M-V": -0.19}, {"member": "GeH4", "note": "0.8 per nm²; no bond to the surface; its class is unchecked against measurements", "r²SCAN+rVV10": -0.15, "rev-vdW-DF2": -0.15, "RPBE-D3": -0.15, "HSE06-D3": -0.22, "ωB97M-V": -0.2}], "agreement": {"margin": 0.05, "all methods": {"on_each_member's_sign": {"agree": 3, "disagree": 0}, "on_each_pair's_order": {"agree": 0, "disagree": 0, "too_close_to_tell": 3}}, "rev-vdW-DF2 against r²SCAN+rVV10": {"on_each_member's_sign": {"agree": 3, "disagree": 0}, "on_each_pair's_order": {"agree": 0, "disagree": 0, "too_close_to_tell": 3}, "mean_difference": -0.00333, "mean_absolute_difference_as_percent_of_the_mean_size": 2.5, "mean_absolute_difference_in_changes_between_members_as_percent_of_their_mean_size": null}, "RPBE-D3 against r²SCAN+rVV10": {"on_each_member's_sign": {"agree": 3, "disagree": 0}, "on_each_pair's_order": {"agree": 0, "disagree": 0, "too_close_to_tell": 3}, "mean_difference": -0.00333, "mean_absolute_difference_as_percent_of_the_mean_size": 2.5, "mean_absolute_difference_in_changes_between_members_as_percent_of_their_mean_size": null}, "HSE06-D3 against r²SCAN+rVV10": {"on_each_member's_sign": {"agree": 3, "disagree": 0}, "on_each_pair's_order": {"agree": 0, "disagree": 0, "too_close_to_tell": 3}, "mean_difference": -0.05, "mean_absolute_difference_as_percent_of_the_mean_size": 37.5, "mean_absolute_difference_in_changes_between_members_as_percent_of_their_mean_size": null}, "ωB97M-V against r²SCAN+rVV10": {"on_each_member's_sign": {"agree": 3, "disagree": 0}, "on_each_pair's_order": {"agree": 0, "disagree": 0, "too_close_to_tell": 3}, "mean_difference": -0.0367, "mean_absolute_difference_as_percent_of_the_mean_size": 27.5, "mean_absolute_difference_in_changes_between_members_as_percent_of_their_mean_size": null}}}]}